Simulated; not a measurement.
{"subject": "Diffusion of Ti along the Σ5 (310)[001] symmetric tilt boundary of Mo (bcc)", "series": ["Solutes and the host's own atoms diffusing along the Σ5 (310)[001] symmetric tilt boundary of Mo (bcc), in which the moving element changes", "Diffusion of Ti along grain boundaries of Mo (bcc), in which the boundary changes", "Diffusion of Ti along the Σ5 (310)[001] symmetric tilt boundary of metals, in which the host changes"], "method": "Plane-wave PAW r²SCAN, at a cutoff of 450 eV, with no spin–orbit coupling, zero-point energy, tunnelling or entropy. The periodic cell has 130 sites and one defect, 9.3 Å from its images. Its size is fixed, as are the atoms at its second boundary, 13.2 Å away. The perfect crystal's cell has 128 sites, and meshes that are about as dense. A learned potential proposed the defect's forms and the hops between them, some of several atoms at once, within about 4.5 Å of the boundary. An optimiser of ours then relaxed on r²SCAN's forces the forms that might be lowest, and the forms and saddles of the lowest routes, aiming at 0.03 eV/Å, on 5 k-points and with a Gaussian smearing of 0.25 eV. Those runs had no spin. It passed by those of the host's hops that the potential, corrected by the case's DFT results, put about 0.3 eV or more under their route's top. Each relaxed hop was traced from end to end, in steps that move no atom by more than about 1 Å, so a short one may have no points but its ends and its top. No frequencies were calculated. Each energy is a single point on 26 k-points, with a search for lower electronic states, extrapolated from a smearing of 0.15 eV. There the program solves a few k-points and interpolates to the rest, and the search's trials take a coarser mesh. The other methods are such single points on r²SCAN's deciding structures, on 26 k-points, scaled to their own volume of Mo: PBEsol (330 eV, lengths × 0.9932) and RPBE (330 eV, lengths × 1.008). Lengths, charges and moments are r²SCAN's. A route is a chain of hops that carries Ti on without end, at least partly along the named direction, and its migration barrier is its highest point over that defect's lowest form. A guest and its vacancy or extra atom travel together, within about half the cell's width, so routes on which they part are left out. Each activation energy counts from the lowest state in its own cell, so where the boundary binds the mover it can have a higher one than the crystal and still carry more. An activation energy adds the cost of forming that defect from the lowest state of Ti in the same cell, with the host's atoms taken from or given to the perfect crystal.", "known_errors": "In random cases without a gap, a second search, twice as hard and on another potential, changed the easiest direction's value by 0.03 eV on average (2% of the mean value), and by over 0.1 eV in 4 of 32, and the other direction's by 0.02 eV on average (1% of the mean value), and by over 0.1 eV in 3 of 32. In tests, mostly of metals' grain boundaries, a new search in a cell of about twice the area changed the easiest direction's value by 0.15 eV on average (8% of the mean value), and by over 0.1 eV in 7 of 12, and the other direction's by 0.13 eV on average (6% of the mean value), and by over 0.1 eV in 3 of 11. One ordered boundary or interface at 0 K isn't a real one, which is more disordered and has many routes.", "lab_check": "This sort missed its lab check, of activation energies in metals. Differences between guests in one metal were off by 0.41 eV, or 148% of their measured size. Differences between metals' self-diffusion were off by 0.50 eV, or 54% of their measured size. Most guests' measurements are of the triple product, which includes segregation, and were compared with the route's top over the guest in the perfect crystal. The median of three of our higher-energy boundaries stood for a polycrystal. Each was taken in its easiest direction, though a real polycrystal needs the harder ones too.", "clean_boundary": {"method": "r²SCAN", "crystal": "bcc", "sigma": 5, "disorientation_deg": 36.87, "energy_J_m2": 1.835, "excess_volume_A": 0.24, "work_of_separation_J_m2": 4.91, "roomiest_hole_radius_A": 2.19, "roomiest_hole_radius_in_the_bulk_A": 1.76, "repeat_in_coincidence_cells": 1, "found_by": "A search of 1,734 trials on interatomic potentials, ranked by the learned PET-MAD, varied the grains' slide, the boundary's number of atoms and its repeat, at the crystal's composition. r²SCAN relaxed the lowest candidates, and this is the lowest of those that ended soundly, or the simplest that ties with it."}, "doubts": ["Some of these results are doubtful; see the notes after them."], "in_the_perfect_crystal": [{"defect": "Ti on a site", "searched": {"PET-MAD": {"starts": 5, "forms": 1}, "r²SCAN": {"forms": 1}}, "forms": [{"form": "A", "Ti": {"neighbours_A": {"Mo": [2.74, 2.74, 2.74, 2.74, 2.74, 2.74, 2.74, 2.74, 3.14, 3.14, 3.14, 3.14, 3.14, 3.14]}, "next_atom_beyond_those_A": 4.46, "Voronoi_volume_A3": 15.8, "from_the_nearest_Mo_site_A": 0.0, "Bader_charge_e": 1.2}, "over_the_lowest_form_eV": {"r²SCAN": 0.0}}], "lowest_form_over_the_lowest_state_of_Ti_here_eV": {"r²SCAN": 0.0, "PBEsol": 0.0, "RPBE": 0.0}}, {"defect": "Ti in place of Mo, with one Mo vacancy", "searched": {"PET-MAD": {"starts": 25, "forms": 8, "paths": 19}, "r²SCAN": {"forms": 7, "paths": 3}}, "forms": [{"form": "A", "Ti": {"neighbours_A": {"Mo": [2.74, 2.74, 2.74, 2.74, 2.74, 2.74, 2.75, 2.75, 3.14, 3.14, 3.14, 3.14, 3.15, 3.15]}, "next_atom_beyond_those_A": 4.46, "Voronoi_volume_A3": 15.8, "from_the_nearest_Mo_site_A": 0.0, "Bader_charge_e": 1.21}, "emptiest_Mo_site_before_it_was_emptied": {"neighbours_A": {"Mo": [2.73, 2.73, 2.73, 2.73, 2.73, 2.73, 2.73, 2.73, 3.15, 3.15, 3.15, 3.15, 3.15, 3.15]}, "next_atom_beyond_those_A": 4.46, "Voronoi_volume_A3": 15.6}, "nearest_atom_to_that_site_now_A": 2.71, "Ti_to_that_A": 6.86, "over_the_lowest_form_eV": {"r²SCAN": 0.0}}, {"form": "B", "Ti": {"neighbours_A": {"Mo": [2.74, 2.74, 2.74, 2.74, 2.74, 2.74, 2.74, 2.74, 3.14, 3.14, 3.14, 3.14, 3.17, 3.17]}, "next_atom_beyond_those_A": 4.46, "Voronoi_volume_A3": 15.8, "from_the_nearest_Mo_site_A": 0.0, "Bader_charge_e": 1.19}, "emptiest_Mo_site_before_it_was_emptied": {"neighbours_A": {"Mo": [2.73, 2.73, 2.73, 2.73, 2.73, 2.73, 2.73, 2.73, 3.15, 3.15, 3.15, 3.15, 3.15, 3.15]}, "next_atom_beyond_those_A": 4.46, "Voronoi_volume_A3": 15.6}, "nearest_atom_to_that_site_now_A": 2.71, "Ti_to_that_A": 6.3, "over_the_lowest_form_eV": {"r²SCAN": 0.02}}, {"form": "C", "Ti": {"neighbours_A": {"Mo": [2.74, 2.74, 2.74, 2.74, 2.74, 2.74, 2.75, 2.75, 3.13, 3.13, 3.13, 3.13, 3.15, 3.15]}, "next_atom_beyond_those_A": 4.45, "Voronoi_volume_A3": 15.8, "from_the_nearest_Mo_site_A": 0.01, "Bader_charge_e": 1.21}, "emptiest_Mo_site_before_it_was_emptied": {"neighbours_A": {"Mo": [2.73, 2.73, 2.73, 2.73, 2.73, 2.73, 2.73, 2.73, 3.15, 3.15, 3.15, 3.15, 3.15, 3.15]}, "next_atom_beyond_those_A": 4.46, "Voronoi_volume_A3": 15.6}, "nearest_atom_to_that_site_now_A": 2.7, "Ti_to_that_A": 4.45, "over_the_lowest_form_eV": {"r²SCAN": 0.05}}, {"form": "D", "Ti": {"neighbours_A": {"Mo": [2.72, 2.72, 2.72, 2.76, 2.76, 2.76, 2.82, 3.09, 3.09, 3.09, 3.18, 3.18, 3.18]}, "next_atom_beyond_those_A": 4.36, "Voronoi_volume_A3": 17.5, "from_the_nearest_Mo_site_A": 0.09, "Bader_charge_e": 1.21}, "emptiest_Mo_site_before_it_was_emptied": {"neighbours_A": {"Mo": [2.73, 2.73, 2.73, 2.73, 2.73, 2.73, 2.73, 2.73, 3.15, 3.15, 3.15, 3.15, 3.15, 3.15]}, "next_atom_beyond_those_A": 4.46, "Voronoi_volume_A3": 15.6}, "nearest_atom_to_that_site_now_A": 2.64, "Ti_to_that_A": 2.64, "over_the_lowest_form_eV": {"r²SCAN": 0.14}}], "lowest_form_over_the_lowest_state_of_Ti_here_eV": {"r²SCAN": 3.07, "PBEsol": 2.99, "RPBE": 2.77}, "main_hops": [{"hop": 1, "between_forms": ["D", "D"], "atoms_that_move_A": [["Ti", 2.55]], "Ti_at_the_top": {"neighbours_A": {"Mo": [2.69, 2.69, 2.69, 2.69, 2.69, 2.69]}, "next_atom_beyond_those_A": 3.38, "Voronoi_volume_A3": 19.6, "Bader_charge_e": 1.18}, "top_over_its_two_ends_eV": {"r²SCAN": [1.12, 1.12]}, "top_over_the_lowest_form_eV": {"r²SCAN": 1.26}}, {"hop": 2, "between_forms": ["C", "D"], "atoms_that_move_A": [["Mo", 2.68]], "Mo_at_the_top": {"neighbours_A": {"Mo": [2.65, 2.65, 2.66, 2.69, 2.69, 2.7]}, "next_atom_beyond_those_A": 3.22, "Voronoi_volume_A3": 19.3, "Bader_charge_e": 0.09}, "top_over_its_two_ends_eV": {"r²SCAN": [1.44, 1.35]}, "top_over_the_lowest_form_eV": {"r²SCAN": 1.49}}], "lowest_route_in_any_direction": {"hops_in_a_repeat": 7, "repeat_A": 2.74, "highest_hop": 2, "migration_barrier_eV": {"r²SCAN": 1.49, "PBEsol": 1.4, "RPBE": 1.32}}}, {"defect": "Ti as an interstitial, or on a site beside an interstitial Mo atom", "not_calculated": "The learned potential put this defect's forms, and any routes that it found, over 1 eV above another's."}], "at_the_boundary": [{"defect": "Ti on a site", "searched": {"PET-MAD": {"starts": 21, "forms": 5}, "r²SCAN": {"forms": 1}}, "forms": [{"form": "A", "Ti": {"height_A": 4.11, "neighbours_A": {"Mo": [2.73, 2.74, 2.74, 2.74, 2.74, 2.75, 2.76, 2.77, 3.06, 3.13, 3.14, 3.14, 3.15, 3.15]}, "next_atom_beyond_those_A": 4.36, "Voronoi_volume_A3": 15.7, "from_the_nearest_Mo_site_A": 0.01, "Bader_charge_e": 1.21}, "over_the_lowest_form_eV": {"r²SCAN": 0.0}}], "lowest_form_over_the_lowest_state_of_Ti_here_eV": {"r²SCAN": 0.0, "PBEsol": 0.0, "RPBE": 0.0}}, {"defect": "Ti in place of Mo, with one Mo vacancy", "searched": {"PET-MAD": {"starts": 167, "forms": 173, "paths": 988}, "r²SCAN": {"forms": 35, "paths": 26, "further_tops_looked_at": 23}}, "forms": [{"form": "A", "Ti": {"height_A": 0.72, "neighbours_A": {"Mo": [2.64, 2.82, 2.84, 2.86, 2.99, 3.01, 3.06, 3.09, 3.2, 3.28, 3.29]}, "next_atom_beyond_those_A": 3.42, "Voronoi_volume_A3": 20.7, "from_the_nearest_Mo_site_A": 0.51, "Bader_charge_e": 1.22}, "emptiest_Mo_site_before_it_was_emptied": {"height_A": 1.19, "neighbours_A": {"Mo": [2.53, 2.63, 2.63, 2.64, 2.73, 2.77, 3.09, 3.09, 3.12, 3.15, 3.15, 3.2, 3.32]}, "next_atom_beyond_those_A": 3.95, "Voronoi_volume_A3": 16.4}, "nearest_atom_to_that_site_now_A": 2.03, "Ti_to_that_A": 2.03, "over_the_lowest_form_eV": {"r²SCAN": 0.0}}, {"form": "B", "Ti": {"height_A": 0.06, "neighbours_A": {"Mo": [2.63, 2.65, 2.75, 2.88, 2.98, 3.01, 3.03, 3.12, 3.16, 3.24, 3.25, 3.31, 3.32]}, "next_atom_beyond_those_A": 4.15, "Voronoi_volume_A3": 19.2, "from_the_nearest_Mo_site_A": 0.19, "Bader_charge_e": 1.17}, "emptiest_Mo_site_before_it_was_emptied": {"height_A": 1.19, "neighbours_A": {"Mo": [2.53, 2.63, 2.63, 2.64, 2.73, 2.77, 3.09, 3.09, 3.12, 3.15, 3.15, 3.2, 3.32]}, "next_atom_beyond_those_A": 3.95, "Voronoi_volume_A3": 16.4}, "nearest_atom_to_that_site_now_A": 2.27, "Ti_to_that_A": 2.44, "over_the_lowest_form_eV": {"r²SCAN": 0.3}}, {"form": "C", "Ti": {"height_A": 0.02, "neighbours_A": {"Mo": [2.63, 2.65, 2.68, 2.69, 2.92, 3.01, 3.04, 3.12, 3.16, 3.16, 3.19, 3.19, 3.27]}, "next_atom_beyond_those_A": 4.16, "Voronoi_volume_A3": 17.8, "from_the_nearest_Mo_site_A": 0.06, "Bader_charge_e": 1.11}, "emptiest_Mo_site_before_it_was_emptied": {"height_A": 1.19, "neighbours_A": {"Mo": [2.53, 2.63, 2.63, 2.64, 2.73, 2.77, 3.09, 3.09, 3.12, 3.15, 3.15, 3.2, 3.32]}, "next_atom_beyond_those_A": 3.95, "Voronoi_volume_A3": 16.4}, "nearest_atom_to_that_site_now_A": 2.24, "Ti_to_that_A": 3.15, "over_the_lowest_form_eV": {"r²SCAN": 0.45}}, {"form": "D", "Ti": {"height_A": 2.03, "neighbours_A": {"Mo": [2.66, 2.67, 2.76, 2.76, 2.78, 2.78, 2.95, 3.05, 3.12, 3.14, 3.16, 3.2]}, "next_atom_beyond_those_A": 3.64, "Voronoi_volume_A3": 17.8, "from_the_nearest_Mo_site_A": 0.1, "Bader_charge_e": 1.16}, "emptiest_Mo_site_before_it_was_emptied": {"height_A": 1.19, "neighbours_A": {"Mo": [2.53, 2.63, 2.63, 2.64, 2.73, 2.77, 3.09, 3.09, 3.12, 3.15, 3.15, 3.2, 3.32]}, "next_atom_beyond_those_A": 3.95, "Voronoi_volume_A3": 16.4}, "nearest_atom_to_that_site_now_A": 2.21, "Ti_to_that_A": 2.71, "over_the_lowest_form_eV": {"r²SCAN": 0.47}}, {"form": "E", "Ti": {"height_A": 1.05, "neighbours_A": {"Mo": [2.5, 2.65, 2.71, 2.84, 2.94, 3.0, 3.03, 3.08, 3.1, 3.21, 3.26, 3.27]}, "next_atom_beyond_those_A": 3.83, "Voronoi_volume_A3": 18.9, "from_the_nearest_Mo_site_A": 0.23, "Bader_charge_e": 1.13}, "emptiest_Mo_site_before_it_was_emptied": {"height_A": 0.0, "neighbours_A": {"Mo": [2.63, 2.63, 2.63, 2.63, 2.99, 2.99, 3.09, 3.09, 3.15, 3.15, 3.2, 3.2, 3.29, 3.29]}, "next_atom_beyond_those_A": 4.19, "Voronoi_volume_A3": 17.3}, "nearest_atom_to_that_site_now_A": 2.42, "Ti_to_that_A": 2.42, "over_the_lowest_form_eV": {"r²SCAN": 0.71}}, {"form": "F", "Ti": {"height_A": 0.01, "neighbours_A": {"Mo": [2.62, 2.62, 2.64, 2.67, 2.98, 3.06, 3.1, 3.11, 3.12, 3.17, 3.19, 3.26, 3.28]}, "next_atom_beyond_those_A": 4.05, "Voronoi_volume_A3": 18.0, "from_the_nearest_Mo_site_A": 0.05, "Bader_charge_e": 1.1}, "emptiest_Mo_site_before_it_was_emptied": {"height_A": 0.0, "neighbours_A": {"Mo": [2.63, 2.63, 2.63, 2.63, 2.99, 2.99, 3.09, 3.09, 3.15, 3.15, 3.2, 3.2, 3.29, 3.29]}, "next_atom_beyond_those_A": 4.19, "Voronoi_volume_A3": 17.3}, "nearest_atom_to_that_site_now_A": 2.41, "Ti_to_that_A": 3.2, "over_the_lowest_form_eV": {"r²SCAN": 0.78}}, {"form": "G", "Ti": {"height_A": 0.05, "neighbours_A": {"Mo": [2.63, 2.63, 2.65, 2.65, 2.93, 3.01, 3.1, 3.13, 3.17, 3.17, 3.21, 3.21, 3.31]}, "next_atom_beyond_those_A": 4.12, "Voronoi_volume_A3": 18.0, "from_the_nearest_Mo_site_A": 0.1, "Bader_charge_e": 1.11}, "emptiest_Mo_site_before_it_was_emptied": {"height_A": 2.11, "neighbours_A": {"Mo": [2.63, 2.64, 2.7, 2.72, 2.73, 2.74, 2.77, 2.99, 3.12, 3.15, 3.15, 3.15, 3.17]}, "next_atom_beyond_those_A": 3.95, "Voronoi_volume_A3": 16.0}, "nearest_atom_to_that_site_now_A": 2.45, "Ti_to_that_A": 3.09, "over_the_lowest_form_eV": {"r²SCAN": 0.85}}, {"form": "H", "Ti": {"height_A": 1.16, "neighbours_A": {"Mo": [2.53, 2.63, 2.68, 2.68, 2.81, 3.02, 3.05, 3.06, 3.11, 3.14, 3.2, 3.25]}, "next_atom_beyond_those_A": 3.81, "Voronoi_volume_A3": 17.7, "from_the_nearest_Mo_site_A": 0.12, "Bader_charge_e": 1.12}, "emptiest_Mo_site_before_it_was_emptied": {"height_A": 2.11, "neighbours_A": {"Mo": [2.63, 2.64, 2.7, 2.72, 2.73, 2.74, 2.77, 2.99, 3.12, 3.15, 3.15, 3.15, 3.17]}, "next_atom_beyond_those_A": 3.95, "Voronoi_volume_A3": 16.0}, "nearest_atom_to_that_site_now_A": 2.46, "Ti_to_that_A": 2.72, "over_the_lowest_form_eV": {"r²SCAN": 0.89}}], "lowest_form_over_the_lowest_state_of_Ti_here_eV": {"r²SCAN": 1.82, "PBEsol": 1.84, "RPBE": 1.64}, "main_hops": [{"hop": 1, "between_forms": ["B", "E"], "atoms_that_move_A": [["Ti", 2.23]], "Ti_at_the_top": {"height_A": 0.64, "neighbours_A": {"Mo": [2.49, 2.69, 2.72, 2.74, 2.92, 2.94, 3.2, 3.25]}, "next_atom_beyond_those_A": 3.61, "Voronoi_volume_A3": 20.7, "Bader_charge_e": 1.14}, "top_over_its_two_ends_eV": {"r²SCAN": [0.93, 0.52]}, "top_over_the_lowest_form_eV": {"r²SCAN": 1.23}}, {"hop": 2, "between_forms": ["one that isn't listed", "one that isn't listed"], "atoms_that_move_A": [["Mo", 2.3]], "Mo_at_the_top": {"height_A": 0.62, "neighbours_A": {"Mo": [2.47, 2.6, 2.65, 2.69, 2.93, 2.95]}, "next_atom_beyond_those_A": 3.24, "Voronoi_volume_A3": 20.1, "Bader_charge_e": 0.13}, "top_over_the_lowest_form_eV": {"r²SCAN": 1.66}}, {"hop": 3, "between_forms": ["one that isn't listed", "one that isn't listed"], "atoms_that_move_A": [["Mo", 2.32]], "Mo_at_the_top": {"height_A": 0.61, "neighbours_A": {"Mo": [2.46, 2.61, 2.64, 2.69, 2.95, 2.95]}, "next_atom_beyond_those_A": 3.25, "Voronoi_volume_A3": 20.2, "Bader_charge_e": 0.14}, "top_over_the_lowest_form_eV": {"r²SCAN": 1.69}}, {"hop": 4, "between_forms": ["one that isn't listed", "one that isn't listed"], "atoms_that_move_A": [["Mo", 2.47]], "Mo_at_the_top": {"height_A": 2.23, "neighbours_A": {"Mo": [2.6, 2.64, 2.66, 2.66, 2.69, 2.73]}, "next_atom_beyond_those_A": 3.14, "Voronoi_volume_A3": 18.8, "Bader_charge_e": 0.08}, "top_over_the_lowest_form_eV": {"r²SCAN": 1.69}}, {"hop": 5, "between_forms": ["C", "F"], "atoms_that_move_A": [["Mo", 2.29]], "Mo_at_the_top": {"height_A": 0.6, "neighbours_A": {"Mo": [2.45, 2.62, 2.64, 2.71, 2.94], "Ti": [2.97]}, "next_atom_beyond_those_A": 3.27, "Voronoi_volume_A3": 20.3, "Bader_charge_e": 0.04}, "top_over_its_two_ends_eV": {"r²SCAN": [1.26, 0.93]}, "top_over_the_lowest_form_eV": {"r²SCAN": 1.71}}, {"hop": 6, "between_forms": ["one that isn't listed", "one that isn't listed"], "atoms_that_move_A": [["Mo", 2.22]], "Mo_at_the_top": {"height_A": 0.63, "neighbours_A": {"Mo": [2.48, 2.61, 2.64, 2.67, 2.92, 2.98]}, "next_atom_beyond_those_A": 3.26, "Voronoi_volume_A3": 20.2, "Bader_charge_e": 0.1}, "top_over_the_lowest_form_eV": {"r²SCAN": 1.71}}, {"hop": 7, "between_forms": ["G", "F"], "atoms_that_move_A": [["Mo", 2.45]], "Mo_at_the_top": {"height_A": 1.15, "neighbours_A": {"Mo": [2.53, 2.8, 2.83, 2.9, 3.03, 3.04], "Ti": [2.78]}, "next_atom_beyond_those_A": 3.41, "Voronoi_volume_A3": 20.7, "Bader_charge_e": 0.02}, "top_over_its_two_ends_eV": {"r²SCAN": [0.87, 0.93]}, "top_over_the_lowest_form_eV": {"r²SCAN": 1.71}}, {"hop": 8, "between_forms": ["D", "H"], "atoms_that_move_A": [["Ti", 2.67]], "Ti_at_the_top": {"height_A": 1.49, "neighbours_A": {"Mo": [2.59, 2.65, 2.66, 2.73, 2.74, 2.77]}, "next_atom_beyond_those_A": 3.4, "Voronoi_volume_A3": 20.0, "Bader_charge_e": 1.09}, "top_over_its_two_ends_eV": {"r²SCAN": [1.26, 0.83]}, "top_over_the_lowest_form_eV": {"r²SCAN": 1.72}}], "lowest_route_along_[001]": {"hops_in_a_repeat": 50, "repeat_A": {"[001]": 3.15, "[1-30]": 0.0}, "highest_hop": 5, "migration_barrier_eV": {"r²SCAN": 1.71, "PBEsol": 1.7, "RPBE": 1.62}}, "lowest_route_along_[1-30]": {"hops_in_a_repeat": 45, "repeat_A": {"[001]": 1.57, "[1-30]": 4.98}, "highest_hop": 8, "migration_barrier_eV": {"r²SCAN": 1.72, "PBEsol": 1.7, "RPBE": 1.62}}}, {"defect": "Ti as an interstitial, or on a site beside an interstitial Mo atom", "searched": {"PET-MAD": {"starts": 153, "forms": 48, "paths": 781}, "r²SCAN": {"forms": 27, "paths": 22, "further_tops_looked_at": 63}}, "forms": [{"form": "A", "Ti": {"height_A": 0.0, "neighbours_A": {"Mo": [2.62, 2.62, 2.69, 2.69, 2.86, 2.87, 3.12, 3.12, 3.13, 3.13, 3.19, 3.2, 3.37, 3.38]}, "next_atom_beyond_those_A": 4.05, "Voronoi_volume_A3": 17.2, "from_the_nearest_Mo_site_A": 0.04, "Bader_charge_e": 1.16}, "Mo_atom_farthest_off_a_site": {"height_A": 0.0, "neighbours_A": {"Mo": [2.45, 2.45, 2.52, 2.52, 2.74, 2.75, 2.97, 2.97]}, "next_atom_beyond_those_A": 3.45, "Voronoi_volume_A3": 15.9, "from_the_nearest_Mo_site_A": 1.61}, "Ti_to_that_A": 4.68, "host_atoms_well_off_their_sites": 3, "over_the_lowest_form_eV": {"r²SCAN": 0.0}}, {"form": "B", "Ti": {"height_A": 0.0, "neighbours_A": {"Mo": [2.46, 2.46, 2.54, 2.54, 2.66, 2.66]}, "next_atom_beyond_those_A": 3.09, "Voronoi_volume_A3": 15.9, "from_the_nearest_Mo_site_A": 1.58, "Bader_charge_e": 1.02}, "host_atoms_well_off_their_sites": 2, "over_the_lowest_form_eV": {"r²SCAN": 0.05}}, {"form": "C", "Ti": {"height_A": 0.23, "neighbours_A": {"Mo": [2.37, 2.44, 2.52, 2.64, 2.67, 2.68]}, "next_atom_beyond_those_A": 2.96, "Voronoi_volume_A3": 15.5, "from_the_nearest_Mo_site_A": 1.33, "Bader_charge_e": 0.99}, "host_atoms_well_off_their_sites": 1, "over_the_lowest_form_eV": {"r²SCAN": 0.06}}, {"form": "D", "Ti": {"height_A": 1.21, "neighbours_A": {"Mo": [2.63, 2.66, 2.73, 2.74, 2.74, 2.79, 2.86, 3.06, 3.13, 3.14, 3.15, 3.15, 3.3, 3.31]}, "next_atom_beyond_those_A": 4.0, "Voronoi_volume_A3": 16.5, "from_the_nearest_Mo_site_A": 0.04, "Bader_charge_e": 1.18}, "Mo_atom_farthest_off_a_site": {"height_A": 0.01, "neighbours_A": {"Mo": [2.43, 2.44, 2.5, 2.5, 2.83, 2.83, 2.89, 2.89]}, "next_atom_beyond_those_A": 3.31, "Voronoi_volume_A3": 15.7, "from_the_nearest_Mo_site_A": 1.65}, "Ti_to_that_A": 3.31, "host_atoms_well_off_their_sites": 3, "over_the_lowest_form_eV": {"r²SCAN": 0.07}}, {"form": "E", "Ti": {"height_A": 0.0, "neighbours_A": {"Mo": [2.67, 2.73, 2.88, 2.89, 2.97, 2.97, 3.0, 3.08, 3.08, 3.15, 3.21, 3.22, 3.32, 3.32, 3.37]}, "next_atom_beyond_those_A": 3.96, "Voronoi_volume_A3": 18.5, "from_the_nearest_Mo_site_A": 0.12, "Bader_charge_e": 1.25}, "Mo_atom_farthest_off_a_site": {"height_A": 0.2, "neighbours_A": {"Mo": [2.34, 2.38, 2.5, 2.54, 2.6, 2.72, 2.77, 2.79], "Ti": [2.89]}, "next_atom_beyond_those_A": 3.33, "Voronoi_volume_A3": 13.8, "from_the_nearest_Mo_site_A": 1.7}, "Ti_to_that_A": 2.89, "host_atoms_well_off_their_sites": 1, "over_the_lowest_form_eV": {"r²SCAN": 0.5}}, {"form": "F", "Ti": {"height_A": 0.26, "neighbours_A": {"Mo": [2.3, 2.37, 2.47, 2.54, 2.62, 2.7, 2.79, 2.8, 2.85]}, "next_atom_beyond_those_A": 3.25, "Voronoi_volume_A3": 13.5, "from_the_nearest_Mo_site_A": 1.67, "Bader_charge_e": 0.79}, "over_the_lowest_form_eV": {"r²SCAN": 0.72}}], "lowest_form_over_the_lowest_state_of_Ti_here_eV": {"r²SCAN": 2.17, "PBEsol": 2.06, "RPBE": 2.0}, "main_hops": [{"hop": 1, "between_forms": ["C", "A"], "atoms_that_move_A": [["Mo", 1.99], ["Mo", 1.92], ["Mo", 1.55], ["Ti", 1.33], ["Mo", 1.1], ["Mo", 1.02]], "Ti_at_the_top": {"height_A": 0.21, "neighbours_A": {"Mo": [2.5, 2.63, 2.63, 2.68, 2.73, 2.81, 2.84, 2.92, 3.02, 3.19]}, "next_atom_beyond_those_A": 3.3, "Voronoi_volume_A3": 16.3, "Bader_charge_e": 1.09}, "top_over_its_two_ends_eV": {"r²SCAN": [0.19, 0.25]}, "top_over_the_lowest_form_eV": {"r²SCAN": 0.25}}, {"hop": 2, "between_forms": ["E", "A"], "atoms_that_move_A": [["Mo", 2.61], ["Mo", 2.25], ["Mo", 1.62], ["Mo", 1.6], ["Mo", 0.92]], "Mo_at_the_top": {"height_A": 0.96, "neighbours_A": {"Mo": [2.47, 2.49, 2.53, 2.53, 2.57, 2.67], "Ti": [2.62]}, "next_atom_beyond_those_A": 3.03, "Voronoi_volume_A3": 15.1, "Bader_charge_e": -0.34}, "top_over_its_two_ends_eV": {"r²SCAN": [0.31, 0.81]}, "top_over_the_lowest_form_eV": {"r²SCAN": 0.81}}, {"hop": 3, "between_forms": ["C", "one that isn't listed"], "atoms_that_move_A": [["Ti", 2.42], ["Mo", 1.39], ["Mo", 0.98]], "Ti_at_the_top": {"height_A": 1.05, "neighbours_A": {"Mo": [2.47, 2.49, 2.52, 2.53, 2.59, 2.66, 2.68]}, "next_atom_beyond_those_A": 3.06, "Voronoi_volume_A3": 15.1, "Bader_charge_e": 0.88}, "top_over_the_lowest_form_eV": {"r²SCAN": 1.09}}, {"hop": 4, "between_forms": ["F", "B"], "atoms_that_move_A": [["Ti", 2.03], ["Mo", 1.0], ["Mo", 0.91]], "Ti_at_the_top": {"height_A": 0.19, "neighbours_A": {"Mo": [2.38, 2.38, 2.52, 2.53, 2.58, 2.6, 2.7, 2.81]}, "next_atom_beyond_those_A": 3.26, "Voronoi_volume_A3": 14.1, "Bader_charge_e": 0.77}, "top_over_its_two_ends_eV": {"r²SCAN": [0.51, 1.19]}, "top_over_the_lowest_form_eV": {"r²SCAN": 1.23}}], "lowest_route_along_[001]": {"hops_in_a_repeat": 6, "repeat_A": {"[001]": 3.15, "[1-30]": 0.0}, "highest_hop": 2, "migration_barrier_eV": {"r²SCAN": 0.81, "PBEsol": 0.79, "RPBE": 0.7}}, "lowest_route_along_[1-30]": {"hops_in_a_repeat": 5, "repeat_A": {"[001]": 1.58, "[1-30]": 4.98}, "highest_hop": 4, "migration_barrier_eV": {"r²SCAN": 1.23, "PBEsol": 1.2, "RPBE": 1.2}}}], "result": {"in the perfect crystal": {"carried_in_r²SCAN_by": "Ti in place of Mo, with one Mo vacancy", "activation_energy_eV": {"r²SCAN": 4.56, "PBEsol": 4.38, "RPBE": 4.09}}, "along [001]": {"carried_in_r²SCAN_by": "Ti as an interstitial, or on a site beside an interstitial Mo atom", "activation_energy_eV": {"r²SCAN": 2.98, "PBEsol": 2.85, "RPBE": 2.7}}, "along [1-30]": {"carried_in_r²SCAN_by": "Ti as an interstitial, or on a site beside an interstitial Mo atom", "activation_energy_eV": {"r²SCAN": 3.4, "PBEsol": 3.25, "RPBE": 3.2}}, "segregation_energy_eV_negative_if_bound": {"r²SCAN": 0.05, "PBEsol": 0.06, "RPBE": 0.06}, "easiest_top_over_the_lowest_state_in_the_perfect_crystal_eV": {"r²SCAN": 3.03, "PBEsol": 2.91, "RPBE": 2.76}, "easiest_direction_less_the_perfect_crystal_eV": {"r²SCAN": -1.58, "PBEsol": -1.54, "RPBE": -1.39}, "agreement": "The methods agree on the sign. In r²SCAN, PBEsol and RPBE the activation energy is lower along the boundary. They span 0.19 eV, or 12% of the largest.", "with_the_segregation_energy_counted": {"about": "That difference plus the segregation energy is the change in the activation energy of the flux of Ti, while it's dilute and in equilibrium with the perfect crystal. A strongly bound one soon fills its sites, and then gains less.", "easiest_direction_less_the_perfect_crystal_eV": {"r²SCAN": -1.53, "PBEsol": -1.47, "RPBE": -1.33}, "agreement": "The methods agree on the sign. In r²SCAN, PBEsol and RPBE that flux has a lower activation energy along the boundary. They span 0.20 eV, or 13% of the largest."}, "log10_rates": {"about": "The common logarithm of (kT/h) exp(−E/kT), per second, with that activation energy as E. The prefactor is assumed, and entropies and correlation are left out, so it may be off by a few powers of ten.", "at_100_C": {"easiest direction": {"r²SCAN": -27.4, "PBEsol": -25.6, "RPBE": -23.6, "spread": 3.8}, "perfect crystal": {"r²SCAN": -48.7, "PBEsol": -46.3, "RPBE": -42.3, "spread": 6.4}}, "at_400_C": {"easiest direction": {"r²SCAN": -9.2, "PBEsol": -8.2, "RPBE": -7.1, "spread": 2.1}, "perfect crystal": {"r²SCAN": -21.0, "PBEsol": -19.6, "RPBE": -17.5, "spread": 3.5}}}}, "structures": {"of": "Ti as an interstitial, or on a site beside an interstitial Mo atom, at the boundary, relaxed in r²SCAN", "cell_A": [[7.8769, 4.9818, 0.0], [-7.8769, 4.9818, 0.0], [0.0, 0.0, 26.3914]], "boundary_at_z_A": 13.2, "symbols": "Mo Mo Mo Mo Mo Mo Mo Mo Mo Mo Mo Mo Mo Mo Mo Mo Mo Mo Mo Mo Mo Mo Mo Mo Mo Mo Mo Mo Mo Mo Mo Mo Mo Mo Mo Mo Mo Mo Mo Mo Mo Mo Mo Mo Mo Mo Mo Mo Mo Mo Mo Mo Mo Mo Mo Mo Mo Mo Mo Mo Mo Mo Mo Mo Mo Mo Mo Mo Mo Mo Mo Mo Mo Mo Mo Mo Mo Mo Mo Mo Mo Mo Mo Mo Mo Mo Mo Mo Mo Mo Mo Mo Mo Mo Mo Mo Mo Mo Mo Mo Mo Mo Mo Mo Mo Mo Mo Mo Mo Mo Mo Mo Mo Mo Mo Mo Mo Mo Mo Mo Mo Mo Mo Mo Mo Mo Mo Mo Mo Mo Ti", "lowest_form_A": [[-3.15, 9.43, 0.0], [-3.57, 6.48, 1.19], [-2.73, 6.48, 25.2], [0.0, 9.43, 0.0], [-0.42, 6.48, 1.19], [0.42, 6.48, 25.2], [1.58, 4.44, 0.0], [1.15, 1.5, 1.19], [2.0, 1.5, 25.2], [3.15, 9.43, 0.0], [2.73, 6.48, 1.19], [3.57, 6.48, 25.2], [6.3, 9.43, 0.0], [5.88, 6.48, 1.19], [6.72, 6.48, 25.2], [-1.92, 8.48, 2.1], [-1.96, 5.47, 3.09], [-3.56, 7.48, 4.09], [-2.0, 9.47, 5.07], [-2.02, 6.47, 6.05], [-3.62, 8.48, 7.05], [-3.64, 5.48, 8.03], [-2.09, 7.49, 8.99], [-0.47, 9.48, 10.03], [-3.74, 6.55, 10.9], [-2.02, 8.5, 11.96], [0.01, 5.86, 13.19], [-1.04, 8.37, 14.4], [-2.61, 6.41, 15.38], [-2.64, 9.45, 16.33], [-1.08, 7.47, 17.4], [-2.67, 5.47, 18.34], [-2.69, 8.47, 19.32], [-1.14, 6.47, 20.34], [-1.15, 9.46, 21.32], [-2.75, 7.48, 22.3], [-4.34, 5.47, 23.3], [-1.23, 8.48, 24.3], [1.23, 8.48, 2.1], [1.19, 5.47, 3.09], [-0.4, 7.48, 4.09], [1.16, 9.46, 5.07], [1.14, 6.47, 6.05], [-0.46, 8.48, 7.05], [-0.48, 5.47, 8.01], [1.08, 7.48, 8.99], [2.64, 9.45, 10.06], [-0.6, 6.48, 10.82], [1.04, 8.37, 12.0], [2.44, 5.79, 13.51], [2.03, 8.49, 14.43], [0.6, 6.48, 15.57], [0.47, 9.48, 16.36], [2.09, 7.49, 17.41], [0.49, 5.47, 18.39], [0.46, 8.48, 19.34], [2.02, 6.47, 20.34], [2.0, 9.47, 21.32], [0.4, 7.48, 22.3], [-1.19, 5.47, 23.3], [1.92, 8.48, 24.29], [2.8, 3.5, 2.1], [2.76, 0.48, 3.09], [1.17, 2.5, 4.1], [2.73, 4.48, 5.07], [2.71, 1.49, 6.06], [1.1, 3.49, 7.07], [1.1, 0.5, 8.04], [2.63, 2.5, 9.03], [4.22, 4.51, 10.05], [1.08, 1.51, 11.0], [2.49, 3.57, 12.03], [5.45, 0.8, 12.88], [3.81, 3.38, 14.34], [2.04, 1.48, 15.38], [2.14, 4.47, 16.36], [3.65, 2.48, 17.36], [2.05, 0.5, 18.34], [2.04, 3.48, 19.33], [3.59, 1.49, 20.34], [3.57, 4.48, 21.33], [1.98, 2.5, 22.3], [0.38, 0.49, 23.3], [3.5, 3.49, 24.3], [4.38, 8.48, 2.1], [4.34, 5.47, 3.09], [2.75, 7.48, 4.1], [4.3, 9.46, 5.07], [4.29, 6.48, 6.06], [2.69, 8.46, 7.07], [2.67, 5.47, 8.05], [4.23, 7.47, 9.03], [5.74, 9.45, 10.03], [2.61, 6.41, 11.01], [4.08, 8.36, 12.05], [5.02, 5.56, 13.28], [5.4, 8.54, 14.36], [3.75, 6.55, 15.5], [3.66, 9.49, 16.34], [5.25, 7.48, 17.36], [3.64, 5.47, 18.37], [3.62, 8.48, 19.34], [5.17, 6.47, 20.33], [5.15, 9.46, 21.32], [3.56, 7.48, 22.3], [1.96, 5.47, 23.3], [5.08, 8.48, 24.29], [7.53, 8.48, 2.1], [7.49, 5.47, 3.09], [5.9, 7.48, 4.09], [7.46, 9.46, 5.06], [7.44, 6.47, 6.06], [5.84, 8.47, 7.06], [5.83, 5.48, 8.05], [7.37, 7.48, 9.04], [8.89, 9.46, 10.06], [5.84, 6.46, 11.01], [7.16, 8.46, 12.05], [2.87, 0.57, 13.11], [8.6, 8.45, 14.34], [6.8, 6.49, 15.4], [6.87, 9.46, 16.33], [8.38, 7.48, 17.36], [6.78, 5.48, 18.35], [6.77, 8.48, 19.32], [8.32, 6.47, 20.33], [8.3, 9.46, 21.33], [6.71, 7.48, 22.3], [5.11, 5.47, 23.3], [8.22, 8.48, 24.3], [7.88, 5.56, 13.2]], "top_of_the_easiest_route_A": [[-3.15, 9.43, 0.0], [-3.57, 6.48, 1.19], [-2.73, 6.48, 25.2], [0.0, 9.43, 0.0], [-0.42, 6.48, 1.19], [0.42, 6.48, 25.2], [1.58, 4.44, 0.0], [1.15, 1.5, 1.19], [2.0, 1.5, 25.2], [3.15, 9.43, 0.0], [2.73, 6.48, 1.19], [3.57, 6.48, 25.2], [6.3, 9.43, 0.0], [5.88, 6.48, 1.19], [6.72, 6.48, 25.2], [-1.9, 8.47, 2.1], [-1.93, 5.46, 3.08], [-3.5, 7.46, 4.09], [-1.93, 9.45, 5.07], [-1.94, 6.45, 6.04], [-3.52, 8.46, 7.05], [-3.54, 5.45, 8.01], [-1.95, 7.45, 8.99], [-0.4, 9.44, 10.08], [-3.63, 6.55, 10.84], [-2.06, 8.3, 12.05], [-0.86, 5.88, 13.57], [-1.18, 8.55, 14.48], [-2.76, 6.51, 15.33], [-2.79, 9.52, 16.38], [-1.22, 7.51, 17.39], [-2.78, 5.52, 18.34], [-2.79, 8.5, 19.34], [-1.22, 6.5, 20.34], [-1.22, 9.49, 21.32], [-2.8, 7.49, 22.3], [-4.38, 5.48, 23.3], [-1.25, 8.48, 24.3], [1.25, 8.47, 2.1], [1.22, 5.46, 3.08], [-0.35, 7.47, 4.09], [1.22, 9.45, 5.08], [1.22, 6.46, 6.05], [-0.37, 8.46, 7.07], [-0.36, 5.45, 8.0], [1.18, 7.45, 9.03], [2.78, 9.41, 10.13], [-0.41, 6.36, 10.97], [0.94, 8.37, 12.08], [1.8, 5.58, 13.27], [1.92, 8.52, 14.49], [0.46, 6.56, 15.52], [0.36, 9.54, 16.4], [1.97, 7.52, 17.4], [0.38, 5.51, 18.38], [0.36, 8.5, 19.35], [1.93, 6.5, 20.35], [1.93, 9.48, 21.33], [0.35, 7.49, 22.31], [-1.23, 5.48, 23.3], [1.9, 8.48, 24.3], [2.82, 3.49, 2.09], [2.8, 0.48, 3.09], [1.23, 2.48, 4.09], [2.8, 4.46, 5.06], [2.78, 1.47, 6.05], [1.2, 3.46, 7.04], [1.21, 0.46, 8.07], [2.75, 2.47, 9.0], [4.38, 4.48, 10.04], [1.2, 1.43, 11.03], [2.72, 3.51, 11.99], [5.23, 9.74, 12.24], [3.58, 3.46, 14.43], [1.91, 1.52, 15.41], [1.98, 4.52, 16.36], [3.53, 2.51, 17.36], [1.94, 0.53, 18.36], [1.95, 3.52, 19.34], [3.51, 1.52, 20.34], [3.5, 4.5, 21.33], [1.92, 2.51, 22.3], [0.35, 0.5, 23.3], [3.47, 3.5, 24.3], [4.4, 8.47, 2.09], [4.37, 5.46, 3.09], [2.8, 7.47, 4.1], [4.37, 9.44, 5.06], [4.37, 6.46, 6.08], [2.78, 8.45, 7.08], [2.79, 5.45, 8.02], [4.35, 7.45, 9.07], [5.96, 9.41, 9.84], [2.69, 6.31, 10.9], [3.65, 7.79, 12.58], [4.81, 5.45, 13.26], [5.19, 8.49, 14.49], [3.53, 6.5, 15.39], [3.53, 9.52, 16.35], [5.11, 7.51, 17.36], [3.53, 5.51, 18.36], [3.52, 8.51, 19.33], [5.08, 6.5, 20.34], [5.08, 9.48, 21.32], [3.5, 7.5, 22.3], [1.92, 5.48, 23.3], [5.05, 8.48, 24.3], [7.55, 8.47, 2.09], [7.52, 5.46, 3.09], [5.95, 7.46, 4.08], [7.52, 9.44, 5.06], [7.52, 6.45, 6.06], [5.93, 8.43, 7.02], [5.94, 5.46, 8.07], [7.51, 7.4, 9.04], [9.06, 9.4, 9.99], [5.91, 6.46, 11.1], [7.55, 8.44, 11.96], [7.84, 5.54, 13.19], [8.37, 8.47, 14.4], [6.66, 6.52, 15.36], [6.71, 9.52, 16.36], [8.26, 7.51, 17.36], [6.67, 5.52, 18.34], [6.67, 8.5, 19.34], [8.24, 6.5, 20.34], [8.23, 9.48, 21.33], [6.65, 7.5, 22.3], [5.08, 5.48, 23.3], [8.2, 8.48, 24.3], [2.95, 0.64, 13.18]]}, "notes_on_the_results": {"doubts": ["For Ti as an interstitial, or on a site beside an interstitial Mo atom, at the boundary: in its lowest form the two sides have sheared by 0.4 Å, which one defect couldn't do to a wide boundary, so its energy depends on the cell's coverage.", "For Ti as an interstitial, or on a site beside an interstitial Mo atom, at the boundary: its highest hop along [001] moves 5 atoms at once, by 9.0 Å in all, in a cell only 9.3 Å wide, so its barrier may depend on that width."]}, "run_times": ["search for forms and paths on the learned potential PET-MAD, 36 runs (127 to 131 atoms): 1 to 3,904 s each on 8 vCPUs (AMD EPYC, AMD EPYC 9755, Intel Xeon).", "search for forms and paths on the learned potential PET-MAD, 3 runs (129 to 131 atoms): 43 to 3,072 s each on 16 vCPUs (AMD EPYC, AMD EPYC 9755).", "r²SCAN relaxations of forms, paths and saddles in the DFT code, 128 runs (127 to 131 atoms): 200 to 4,015 s each on 8 vCPUs (AMD EPYC).", "r²SCAN single point, with a search for lower electronic states, in the DFT code, 3 runs (128 to 130 atoms): 265 to 654 s each on 16 vCPUs (AMD EPYC).", "PBEsol stresses of the perfect crystal, for its lattice, in the DFT code (1 atoms): 5 s on 16 vCPUs (AMD EPYC).", "PBEsol single point, with a search for lower electronic states, in the DFT code, 8 runs (128 to 131 atoms): 22 to 40 s each on one H200.", "RPBE stresses of the perfect crystal, for its lattice, in the DFT code (1 atoms): 4 s on 16 vCPUs (AMD EPYC).", "RPBE single point, with a search for lower electronic states, in the DFT code, 8 runs (128 to 131 atoms): 21 to 29 s each on one H200.", "r²SCAN single point, with a search for lower electronic states, in the DFT code, 23 runs (127 to 131 atoms): 33 to 54 s each on one H200.", "r²SCAN single point, with a search for lower electronic states, in the DFT code, 10 runs (127 to 131 atoms): 36 to 54 s each on one H100.", "RPBE single point, with a search for lower electronic states, in the DFT code, 3 runs (129 to 131 atoms): 21 to 28 s each on one H100.", "r²SCAN relaxations of forms, paths and saddles in the DFT code, 29 runs (131 atoms): 18 to 52 s each on one H100.", "force constants on the learned potential PET-MAD, from which DFT's optimiser starts, 18 runs (131 atoms): 35 to 61 s each on 8 vCPUs (AMD EPYC 9755).", "PBEsol single point, with a search for lower electronic states, in the DFT code, 3 runs (131 atoms): 22 to 24 s each on one H100.", "PBEsol single point, with a search for lower electronic states, in the DFT code, 5 runs (127 to 130 atoms): 105 to 306 s each on 16 vCPUs (AMD EPYC).", "RPBE single point, with a search for lower electronic states, in the DFT code, 5 runs (127 to 130 atoms): 136 to 324 s each on 16 vCPUs (AMD EPYC)."]}